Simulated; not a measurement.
{"formula": "Ce2CI2", "space_group": "R-3m", "property": "relaxed structure and formation energy", "method": {"name": "r²SCAN+rVV10", "program": "our DFT code", "known_error": "On layered crystals in our tests, it missed measured formation enthalpies by 0.08 eV per atom and volumes by 1.9% on average. Its competing phases and elements may have used any of our builds. Put on one zero, their energies agreed within 0.13 meV per atom in nine of ten, but about one magnetic run in fifty ended in another state."}, "notes": ["The values with spin–orbit coupling rest on a further run, with no atom moved and the spins started along c. All the others leave it out. In our tests on six compounds, our DFT code and VASP differed by 0.01 eV per atom on average in the coupling's effect on the formation energy.", "The hull is built from a list of measured and predicted phases of these elements, in the same method. Most of those were relaxed by a learned potential and then loosely by DFT, which in a few left the potential's cell as it was.", "r²SCAN leaves the 4f electron of trivalent Ce at the Fermi level, which can make an insulator a metal. A partly filled 4f shell has several states in r²SCAN, and a calculation can end in one that is up to 0.1 eV per atom above the lowest.", "Without a U, r²SCAN+rVV10 can turn an insulating oxide or halide with moments into a metal.", "r²SCAN+rVV10 can give a metal moments that are too large, or that the real one lacks, and can choose the wrong order.", "The moment on Ce is the spin alone, without the orbital moment, which opposes the spin and is usually larger."], "caution": "Some of these results are doubtful; see the notes after them.", "structure": {"cell": {"a": 3.987, "c": 32.062}, "sites": [["Ce", "6c", 0, 0, 0.3762], ["C", "3a", 0, 0, 0], ["I", "6c", 0, 0, 0.2204]], "relaxed_in": "r²SCAN+rVV10", "before_relaxation": {"source": "a guess, made by putting other elements into a known structure and scaling its cell", "space_group": "R-3m", "cell": {"a": 4.104, "c": 30.942}, "sites": [["Ce", "6c", 0, 0, 0.3863], ["C", "3a", 0, 0, 0], ["I", "6c", 0, 0, 0.2225]]}}, "values": {"formation_energy_eV_per_atom": -1.058, "energy_above_hull_meV_per_atom": 114, "cohesive_energy_eV_per_atom": 4.92, "band_gap_eV": 0.0, "states_at_fermi_level_per_eV_per_atom": 0.72, "unenhanced_sommerfeld_coefficient_mJ_per_K2_per_mol_of_atoms": 1.69, "density_g_per_cm3": 6.16, "volume_Å3_per_atom": 29.43, "magnetic_order": "ferromagnetic", "kind_of_order_is_decided_in_this_method": false, "net_moment_μB_per_formula_unit": 1.99, "formation_energy_with_spin_orbit_eV_per_atom": -0.994, "band_gap_with_spin_orbit_eV": 0.0, "states_at_fermi_level_with_spin_orbit_per_eV_per_atom": 1.35, "dimensions_of_bonding": 2, "is_polar": false, "nearest_neighbours_Å": {"Ce–C": 2.68, "Ce–I": 3.22}, "neighbours": {"Ce": "3 C at 2.68 Å, 3 I at 3.22 Å and 3 Ce at 3.59 Å [CeC₃I₃ octahedron, angles 77 to 96°]", "C": "6 Ce at 2.68 Å", "I": "3 Ce at 3.22 Å"}, "lowest_mixture_of_other_formulas": [{"formula": "Ce4C2I5", "space_group": "C2/m", "share_of_atoms": 0.733, "formation_energy_eV_per_atom": -1.288, "structure_is_by_analogy": true}, {"formula": "Ce2CI", "space_group": "P6_3/mmc", "share_of_atoms": 0.267, "formation_energy_eV_per_atom": -0.855, "structure_is_by_analogy": true}], "energy_above_that_mixture_meV_per_atom": 114}, "notes_on_the_results": {"notes": ["DFT reaches this structure both by itself and after a learned potential has taken the relaxation's first steps. No distortion of lower symmetry was looked for, except any that an order of spins or orbitals brings, so the crystal may be unstable against one.", "The states at the Fermi level are averaged over about 0.1 eV. Its bands overlap so little that this average may be what gives it most of them, so they and the Sommerfeld coefficient are only rough.", "Through its 3 C and 3 I, Ce shares edges with 9 Ce, and corners with 3 Ce (Ce–C–Ce 180°).", "The strongest bonds, judged by their lengths, form layers, and the shortest contact between those is I–I at 4.15 Å.", "The formation energy is relative to fcc Ce, graphite and solid I₂.", "By an estimate, a mixture with Ce₃C₂I₃ (structure by analogy, space group C222_1), which is not calculated here, lies about 3 meV per atom below the lowest calculated mixture of competing phases. That is too little for an estimate to count, so the energy above the hull may be too low. The estimate rests on a stored DFT result in our DFT code's r²SCAN+rVV10.", "Another structure of this formula, one built by analogy with a form of Y₂CI₂, in space group P-3m1, lies 1 meV per atom above the crystal, which counts as a tie, and has nearly the same volume.", "The magnetic order is undecided, since the lowest states are too close to rank with confidence.", "Any gap is under 0.05 eV, as the valence and conduction bands touch or nearly do. They are at most 0.01 eV apart.", "Spin–orbit coupling's change in the states at the Fermi level is so large that it may come from a sharp peak in the density of states, and is then unreliable."]}, "run_times": {"relaxation_and_ground_state": ["The learned potential PET-MAD, first guess at the structure, which DFT may not use (5 atoms): 14 s on 4 vCPUs (Intel Xeon).", "Our DFT code, r²SCAN+rVV10 single point, 10 runs (5 atoms): from 8 s to 25 s (both of those: 128 k-points, spin-polarised, light settings) on 4 vCPUs (Intel Xeon), summing to 2.9 min.", "Our DFT code, r²SCAN+rVV10 single point, 7 runs (spin-polarised, light settings): from 7 s (10 atoms, 196 k-points) to 42 s (20 atoms, 108 k-points) on 16 vCPUs (Intel Xeon), summing to 2.1 min.", "Our DFT code, r²SCAN+rVV10 relaxation, 4 runs (spin-polarised): from 8 s (5 atoms, 722 k-points, 3 steps) to 17 s (5 atoms, 338 k-points, 6 steps) on 16 vCPUs, summing to 54 s.", "Our DFT code, r²SCAN+rVV10 relaxation (5 atoms, 98 k-points, spin-polarised, 5 steps): 32 s on 4 vCPUs (Intel Xeon).", "Our DFT code, r²SCAN+rVV10 single point (5 atoms, 100 k-points, spin-polarised): 64 s on 4 vCPUs (Intel Xeon).", "Our DFT code, r²SCAN+rVV10 single point with band energies, 2 runs (5 atoms, 722 k-points, spin-polarised): 15 s (bands at 16 k-points) and 21 s (bands at 164 k-points) on 16 vCPUs (Intel Xeon).", "Our DFT code, r²SCAN+rVV10 single point with density of states (5 atoms, 128 k-points, 1,024-point k-mesh for the density of states, spin-polarised): 19 s on 16 vCPUs (Intel Xeon).", "Our DFT code, r²SCAN+rVV10+SOC single point with density of states (5 atoms, 128 k-points, 1,024-point k-mesh for the density of states): 2.2 min on 16 vCPUs (Intel Xeon).", "Together these used 2.0 vCPU-hours."]}}